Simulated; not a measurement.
{"formula": "YBiO3", "space_group": "C2/c", "property": "Bader charges", "method": {"name": "r²SCAN, with Bader's analysis of the density", "program": "our DFT code", "known_error": "In our tests on over 100 crystals, our DFT code's and VASP's mean charges of an element differed by 0.01 e in the median, and by about 0.3 e at most, in perchlorates, where our DFT code's match a calculation with all the electrons."}, "notes": ["A Bader charge is not an oxidation state: in a salt it's usually smaller, and in an alloy it also counts how the atoms share the space.", "Our own script averages the atoms' charges, and gives any maximum of the density on a bond between two like atoms of a non-metal or metalloid to those atoms.", "The values leave out spin–orbit coupling.", "The remaining notes are on the crystal's structure and ground state.", "With spin–orbit coupling a gap in r²SCAN is usually too narrow, so it needn't be nearer the real one than the gap without."], "caution": "The crystal's structure or ground state is in some doubt; see the notes after the results.", "structure": {"cell": {"a": 10.43, "b": 6.217, "c": 10.649, "beta": 108.51}, "sites": [["Y", "4c", 0.25, 0.25, 0], ["Y", "4e", 0, 0.2505, 0.25], ["Bi", "8f", 0.1363, 0.1623, 0.6357], ["O", "8f", 0.0765, 0.1672, 0.0787], ["O", "8f", 0.1492, 0.0371, 0.8253], ["O", "8f", 0.1709, 0.4577, 0.367]], "relaxed_in": "r²SCAN", "starting_structure": "a guess, made by putting other elements into another crystal's structure, and relaxing or resizing it with learned potentials"}, "values": {"mean_charges_e": {"Y": 2.25, "Bi": 1.81, "O": -1.35}, "mean_basin_volumes_Å3": {"Y": 12.7, "Bi": 22.2, "O": 15.6}}, "ground_state": {"method": "r²SCAN", "program": "our DFT code", "energy_above_hull_meV_per_atom": 51, "magnetic_order": "none"}, "notes_on_the_results": {"notes": ["The remaining notes are on the crystal's structure and ground state.", "Only estimates put some other structures of this formula higher, so one may still be lower. They rest on stored DFT results in our DFT code's r²SCAN+D4, shifted by a fit to the scale of our DFT code's r²SCAN. Only the shift depends on structures that a learned potential relaxed.", "Without spin–orbit coupling, a wide gap in r²SCAN of an oxide of Bi is typically within about 10% of the measured edge of absorption."]}, "run_times": {"this_property": ["Our DFT code, r²SCAN single point with Bader charges (20 atoms, 108 k-points): 11 s on 16 vCPUs (AMD EPYC)."]}}